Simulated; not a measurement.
{"subject": "Segregation of H as an interstitial, at charge +1, to the (100) twin boundary of HfO2 (monoclinic)", "series": ["Guests as interstitials at the (100) twin boundary of HfO2 (monoclinic), in which the guest or its charge changes", "H as an interstitial, at charge +1, at the grain boundaries of HfO2 (monoclinic), in which the boundary changes"], "method": "Plane-wave PAW r²SCAN, at a cutoff of 540 eV, with no spin–orbit coupling, zero-point energy or entropy. The periodic cell has 288 sites and one guest for every 1.10 nm² of the boundary, 10.6 Å from its images. Its size is fixed, and its second boundary is 15.1 Å away. The learned potential PET-MAD proposed forms at the boundary from 91 starts, and another from 172 more. r²SCAN relaxed 23 of those forms, mostly the likeliest to be lowest, and then 2 distortions of its lowest. The perfect crystal, in a cell of 240 sites, was searched likewise. Throughout, the perfect crystal included, the guest is an added atom. It may prefer another sort of site, which isn't compared here. A guest beside a vacancy wasn't tried, and a large one may lie lower there. Relaxations ran to 0.015 eV/Å, looser than the program's default, on 2 k-points with a Gaussian smearing of 0.01 eV. Each energy is a single point, with a search for lower electronic states, extrapolated to no smearing. The other cells' meshes are about as dense. The other methods are such single points on r²SCAN's lowest structures, scaled to their own volume of HfO2: HSE06 (510 eV, lengths × 1), DD-PBE0 (510 eV, lengths × 1.001) and PBEsol (510 eV, lengths × 0.9974). DD-PBE0 is the dielectric-dependent hybrid, with 22.0% of exact exchange, from r²SCAN's ε∞ of the crystal. The hybrids' search is the program's lighter one, without its test of stability. The cell's charge is fixed, on a uniform background. No energy or level is corrected for its images, whose effect only partly cancels between sites, and the boundary has no space charge of its own. Levels are one-electron energies, averaged over the k-points and counted from the perfect crystal's valence edge in the same method. Up to four near the gap are listed, if they lie in it or have a fifth of their weight near the guest. Neighbours are an element's atoms up to 1.25 times as far as its nearest. A segregation energy is a form's energy less that of the guest's lowest form in the perfect crystal, so a negative one means that the boundary binds it. For that, the perfect crystal's form was copied to places in the middle of a grain of the same cell and relaxed there, and their mean is the zero. The other methods take one copy, and are corrected by how far that lies from the mean in r²SCAN. Whether the guest would dissolve or precipitate isn't tested.", "known_errors": "In our tests on 5 cases in oxides, twice the area moved the lowest segregation energy by 0.07 eV on average (12% of the mean size, and at most 0.29 eV). Harder searches on other potentials found a form over 0.05 eV lower, in the bulk or at the boundary, in none of 12 random cases.", "lab_check": "Our segregation energies in oxides have no lab check, as we found no usable measurement.", "clean_boundary": {"method": "r²SCAN", "crystal": "monoclinic", "disorientation_deg": 180.0, "energy_J_m2": 0.073, "excess_volume_A": 0.02, "work_of_separation_J_m2": 3.77, "roomiest_hole_radius_A": 2.03, "roomiest_hole_radius_in_the_bulk_A": 2.03, "repeat_in_coincidence_cells": 1, "found_by": "A search of 1,603 trials on interatomic potentials, ranked by the learned PET-MAD, varied the grains' slide, the boundary's number of atoms and its repeat, at the crystal's composition. r²SCAN relaxed the lowest candidates, and this is the lowest of those that ended soundly, or the simplest that ties with it."}, "gap_of_the_perfect_crystal_eV": {"r²SCAN": 4.59, "HSE06": 5.68, "DD-PBE0": 6.15, "PBEsol": 4.0}, "in_the_perfect_crystal": [{"form": "interstitial", "r²SCAN": {"nearest_site_of_the_clean_cell_A": 1.19, "guest_to_neighbours_A": {"O": [0.98]}, "guest_Voronoi_volume_A3": 8.5, "largest_move_of_the_host_A": 0.22, "guest_Bader_charge_e": 0.59, "levels": []}}, {"form": "interstitial", "r²SCAN": {"nearest_site_of_the_clean_cell_A": 1.18, "guest_to_neighbours_A": {"O": [0.97]}, "guest_Voronoi_volume_A3": 8.5, "largest_move_of_the_host_A": 0.21, "guest_Bader_charge_e": 0.59, "levels": [], "above_the_lowest_eV": 0.06}}], "in_a_grains_middle": [{"form": "interstitial", "r²SCAN": {"nearest_site_of_the_clean_cell_A": 1.19, "guest_to_neighbours_A": {"O": [0.98]}, "guest_Voronoi_volume_A3": 8.5, "largest_move_of_the_host_A": 0.22, "guest_Bader_charge_e": 0.59, "levels": [{"eV": 4.6, "filling": 0.0, "share_on_the_guest": 0.01, "share_within_3.2_A": 0.2}], "copies_from_their_mean_eV": [0.0, 0.0, 0.0, 0.0]}, "HSE06": {"levels": [{"eV": 5.7, "filling": 0.0, "share_on_the_guest": 0.01, "share_within_3.2_A": 0.2}, {"eV": 5.87, "filling": 0.0, "share_on_the_guest": 0.01, "share_within_3.2_A": 0.2}]}}], "at_the_boundary": [{"form": "interstitial, 3.2 Å from the plane", "such_places_per_nm2": 14.58, "r²SCAN": {"nearest_site_of_the_clean_cell_A": 1.19, "guest_to_neighbours_A": {"O": [0.98]}, "guest_Voronoi_volume_A3": 8.6, "largest_move_of_the_host_A": 0.22, "guest_Bader_charge_e": 0.59, "levels": [{"eV": 4.6, "filling": 0.0, "share_on_the_guest": 0.01, "share_within_3.2_A": 0.21}, {"eV": 4.76, "filling": 0.0, "share_on_the_guest": 0.01, "share_within_3.2_A": 0.2}], "segregation_energy_eV": -0.03}, "HSE06": {"levels": [{"eV": 5.7, "filling": 0.0, "share_on_the_guest": 0.01, "share_within_3.2_A": 0.21}, {"eV": 5.87, "filling": 0.0, "share_on_the_guest": 0.01, "share_within_3.2_A": 0.21}]}}, {"form": "interstitial, 1.9 Å from the plane", "such_places_per_nm2": 14.58, "r²SCAN": {"nearest_site_of_the_clean_cell_A": 1.19, "guest_to_neighbours_A": {"O": [0.98]}, "guest_Voronoi_volume_A3": 8.6, "largest_move_of_the_host_A": 0.22, "guest_Bader_charge_e": 0.59, "levels": [{"eV": 4.6, "filling": 0.0, "share_on_the_guest": 0.0, "share_within_3.2_A": 0.2}], "segregation_energy_eV": 0.0}}, {"form": "interstitial, 2.9 Å from the plane", "such_places_per_nm2": 14.58, "r²SCAN": {"nearest_site_of_the_clean_cell_A": 1.19, "guest_to_neighbours_A": {"O": [0.97]}, "guest_Voronoi_volume_A3": 8.6, "largest_move_of_the_host_A": 0.21, "guest_Bader_charge_e": 0.59, "levels": [], "segregation_energy_eV": 0.02}}, {"form": "interstitial, 2.2 Å from the plane", "such_places_per_nm2": 14.58, "r²SCAN": {"nearest_site_of_the_clean_cell_A": 1.18, "guest_to_neighbours_A": {"O": [0.97]}, "guest_Voronoi_volume_A3": 8.6, "largest_move_of_the_host_A": 0.21, "guest_Bader_charge_e": 0.59, "levels": [{"eV": 4.73, "filling": 0.0, "share_on_the_guest": 0.01, "share_within_3.2_A": 0.22}], "segregation_energy_eV": 0.04}}, {"form": "interstitial, 1.4 Å from the plane", "such_places_per_nm2": 14.58, "r²SCAN": {"nearest_site_of_the_clean_cell_A": 1.43, "guest_to_neighbours_A": {"O": [1.0]}, "guest_Voronoi_volume_A3": 7.9, "largest_move_of_the_host_A": 0.45, "guest_Bader_charge_e": 0.61, "levels": [{"eV": 4.74, "filling": 0.0, "share_on_the_guest": 0.01, "share_within_3.2_A": 0.2}], "segregation_energy_eV": 0.61}}, {"form": "interstitial, 1.2 Å from the plane", "such_places_per_nm2": 14.58, "r²SCAN": {"nearest_site_of_the_clean_cell_A": 1.27, "guest_to_neighbours_A": {"O": [1.0]}, "guest_Voronoi_volume_A3": 7.3, "largest_move_of_the_host_A": 0.27, "guest_Bader_charge_e": 0.61, "levels": [], "segregation_energy_eV": 0.67}}], "lowest_form": {"segregation_energy_eV": {"r²SCAN": -0.03, "HSE06": -0.03, "DD-PBE0": -0.03, "PBEsol": -0.02}, "agreement": "In r²SCAN, HSE06, DD-PBE0 and PBEsol the value is within 0.05 eV of zero."}, "structure": {"about": "The lowest form at the boundary, relaxed in r²SCAN, in Å, from the guest outwards. The boundary is normal to z.", "cell": [[10.363, 5.295, 0.0], [0.0, 10.59, 0.0], [0.0, 0.0, 30.297]], "atoms": "H 0.00 0.00 0.00; O 0.76 -0.55 0.27; O -1.62 0.20 0.99; O -1.28 -1.09 -1.59; Hf -0.23 -0.77 2.21; O -1.19 1.55 -1.59; Hf 0.22 -2.50 -0.76; Hf 2.51 0.25 -0.81; O 1.77 1.96 0.28; O -0.82 -2.45 1.02; O 1.39 -1.23 -2.07; Hf -2.78 0.20 -0.74; O 1.31 1.43 -2.14; Hf 0.26 2.88 -0.75; Hf -0.17 0.13 -3.02; O -0.83 2.84 0.99; O 1.29 0.61 2.91; O 3.44 0.14 0.99; Hf -2.34 1.90 2.06; O 1.77 -3.28 0.30; O -1.30 0.58 3.48; O 1.34 -2.03 2.91; O -3.41 1.94 0.31; Hf 2.82 1.90 2.05; O -1.26 -2.06 3.49; O -1.22 -3.74 -1.61; O -4.27 -0.70 0.32; O 3.92 -1.08 -1.63; O -0.80 -1.63 -4.03; O -1.68 1.02 -4.03; O -3.79 -1.22 -2.13; O 3.97 1.56 -1.61; O 1.35 3.25 2.91; Hf -2.34 -2.52 -3.02; O 1.29 -3.88 -2.13; Hf -2.35 -3.41 2.05; O -3.88 1.42 -2.12; O -1.29 4.21 -1.62; Hf -2.32 2.77 -3.01; O 0.91 4.63 0.30; Hf 0.25 1.91 4.34; O -3.41 -3.35 0.30; O 1.39 4.08 -2.14; O 0.92 0.14 -4.74; Hf 2.85 -2.51 -3.01; O -3.87 0.60 2.91; Hf 2.84 -3.39 2.05; O -1.25 3.24 3.45; Hf -0.17 4.55 2.05; Hf 2.85 2.79 -3.02; Hf 2.42 -0.75 4.33; O 4.36 -2.47 1.00; O 3.90 0.60 3.43; Hf -2.81 -0.75 4.35; O -3.84 -2.05 2.92; O 4.35 2.82 0.99; O 0.90 0.17 5.36; O 3.50 1.03 -4.04; Hf 5.00 -0.75 2.05; O -1.68 -5.11 0.99; O -0.81 3.66 -4.04; Hf 0.25 -3.42 4.34; Hf -4.91 -2.44 -0.74; O 3.93 -2.05 3.45; O 1.77 -2.50 -4.74; O 1.78 2.80 -4.75; O -3.84 3.25 2.91; Hf -2.77 -5.11 -0.75; Hf 5.03 0.13 -3.03; O -3.89 -3.87 -2.13; O 3.89 4.21 -1.61; O -1.27 -4.70 3.45; Hf -0.17 -5.17 -3.02; Hf 0.26 -1.61 -5.80; Hf 2.43 5.50 -0.75; O -1.69 -4.27 -4.04; O 3.93 3.24 3.45; O 1.76 -2.48 5.36; O 4.37 -1.63 -4.05; O 1.75 2.82 5.37; O -1.70 -0.71 6.07; O -3.41 -2.50 -4.75; Hf 2.43 1.03 -5.80; O -4.27 0.15 -4.75; O -0.83 1.94 6.06; O -3.40 2.79 -4.74; Hf -2.76 1.04 -5.80; O 3.50 5.49 0.99; O 1.32 5.90 2.91; Hf 2.42 4.54 4.32; O -3.87 -4.69 2.91; O -1.28 -0.25 -6.65; Hf -4.94 1.90 4.32; O -3.45 -2.47 5.38; Hf 0.26 3.68 -5.80; O -4.29 0.18 5.37; O -3.43 2.82 5.36; O -0.84 -3.37 6.06; O 4.38 3.67 -4.04; O 3.49 -0.71 6.06; Hf 5.00 4.54 2.06; Hf -0.18 0.18 7.12; O -1.21 2.40 -6.65; O 0.91 5.44 -4.75; O 1.38 -0.39 -7.17; O -1.21 -2.90 -6.65; O -4.29 -5.99 0.30; Hf -4.94 -3.41 4.32; O 1.30 2.25 -7.17; O 4.34 1.93 6.05; Hf -2.76 -4.26 -5.81; O 0.91 5.46 5.37; O 3.90 -0.25 -6.65; Hf -4.92 -1.61 -5.80; O -3.79 -6.53 -2.13; O 3.91 5.89 3.45; Hf -2.34 -2.47 7.12; O 1.30 -3.04 -7.17; Hf -2.77 -6.05 4.32; Hf 5.01 5.43 -3.01; Hf -2.34 2.83 7.12; Hf 2.84 -2.46 7.12; O 3.97 6.86 -1.61; O 3.97 2.40 -6.65; Hf -0.17 0.97 -8.05; O -3.80 -0.39 -7.17; O 1.29 -1.10 7.97; Hf 2.84 2.83 7.12; O -4.26 -5.16 -4.76; O 1.37 1.54 7.97; O 3.49 6.32 -4.03; O 3.97 -2.90 -6.65; O 3.49 4.58 6.06; O -3.88 2.25 -7.17; Hf -2.33 -1.68 -8.05; O -4.28 -5.12 5.36; O -1.22 -1.24 8.50; O -1.69 -6.01 6.06; Hf 5.00 0.19 7.12; O -3.88 -3.04 -7.18; Hf 2.85 -1.68 -8.05; O -1.30 1.41 8.50; O -1.28 -5.55 -6.65; Hf -0.19 -5.12 7.12; O 1.38 4.90 -7.18; O 1.37 -3.75 7.97; Hf 2.42 6.33 -5.80; O -3.89 -1.10 7.98; O -3.82 1.55 7.97; O 1.29 4.19 7.97; Hf -2.33 3.62 -8.06; Hf -0.17 -4.33 -8.05; O -0.82 -0.79 -9.09; Hf -4.92 -7.75 -0.74; O 3.90 5.04 -6.65; Hf 2.85 3.62 -8.05; O -1.68 1.86 -9.09; O -1.30 -3.89 8.50; O 3.88 1.41 8.49; O 3.96 -1.24 8.49; O -1.22 4.05 8.49; Hf 5.01 0.97 -8.05; O -3.82 -3.75 7.97; Hf 2.41 0.12 9.37; Hf 0.25 -2.53 9.37; Hf 0.25 2.77 9.37; Hf -2.77 0.12 9.37; O -1.68 -3.43 -9.09; O 0.92 0.98 -9.78; O 3.50 1.86 -9.09; O -3.80 -5.69 -7.18; O 1.76 -1.67 -9.78; O 4.36 -0.79 -9.09; O -0.82 4.51 -9.09; O 3.96 4.06 8.50; Hf -4.92 -6.91 -5.80; Hf 4.99 5.48 7.12; O 3.50 -3.43 -9.09; O 4.34 7.23 6.06; O 0.89 1.01 10.40; O -3.42 -1.67 -9.78; O 1.76 3.62 -9.78; O 1.77 -1.64 10.40; O -4.26 0.98 -9.78; O 0.92 -4.32 -9.78; Hf 0.26 -0.74 -10.84; Hf -4.93 -2.53 9.37; O -3.89 -6.40 7.97; Hf -4.93 2.77 9.37; O 4.36 4.51 -9.09; Hf -2.77 -5.17 9.37; O -3.41 -1.64 10.40; Hf 2.41 5.41 9.37; O 1.77 3.66 10.40; O -1.69 0.14 11.11; Hf 2.42 1.90 -10.84; O 0.89 -4.28 10.40; O -4.29 1.01 10.40; Hf -2.76 1.90 -10.84; Hf 5.01 6.26 -8.05; O -0.82 -2.51 11.11; O -0.83 2.78 11.11; O 3.88 6.70 8.50; O -4.26 -4.32 -9.78; Hf 2.42 -3.39 -10.84; O 3.49 0.14 11.11; Hf -2.76 -3.39 -10.84; Hf 0.26 4.55 -10.84; O -1.27 0.55 -11.70; Hf -4.92 -0.74 -10.84; O -1.24 -2.09 -11.69; O -4.29 -4.28 10.40; O -1.24 3.20 -11.70; O 4.36 -2.51 11.11; Hf -0.18 1.03 12.15; O 4.36 2.78 11.11; O 1.32 0.55 -12.24; O 3.91 0.55 -11.70; O -1.69 -5.16 11.11; Hf -2.34 -1.62 12.16; O 1.35 -2.09 -12.24; O -3.42 -6.97 -9.78; O 3.94 -2.09 -11.70; Hf 2.85 -1.62 12.15; O -1.27 -4.74 -11.70; O 1.35 3.20 -12.24; O 3.95 3.20 -11.69; O -3.86 0.55 -12.24; O 3.49 5.43 11.11; Hf -0.18 -4.27 12.16; Hf -2.34 3.67 12.16; O -3.41 -6.93 10.40; O -3.83 -2.09 -12.24; Hf 2.85 3.68 12.16; O 1.30 -0.26 13.02; Hf 5.00 1.03 12.16; O -3.83 3.20 -12.24; Hf -0.17 1.90 -13.10; O 1.37 2.39 13.02; Hf -2.34 -0.74 -13.10; Hf -4.92 -6.04 -10.84; O 1.37 -2.91 13.02; Hf 2.85 -0.74 -13.10; Hf -0.17 -3.39 -13.10; O -3.89 -0.26 13.02; O -1.22 -0.40 13.54; O 1.32 5.85 -12.24; O 3.91 5.85 -11.70; O -3.86 -4.74 -12.24; O -3.81 2.39 13.02; O -1.30 2.25 13.54; O -3.81 -2.91 13.02; O -1.30 -3.04 13.54; O 1.29 5.04 13.02; O 3.96 -0.40 13.54; Hf 5.01 1.90 -13.10; Hf 2.85 4.55 -13.10; O 3.88 2.25 13.54; O -0.83 -1.67 -14.15; O -1.68 0.98 -14.15; O 3.88 -3.04 13.54; Hf 0.26 -1.68 14.41; Hf 5.00 6.32 12.16; O 3.50 0.98 -14.15; Hf -2.34 -6.04 -13.10; O -0.83 3.62 -14.15; Hf 2.41 0.96 14.41; O -3.89 -5.55 13.02; Hf -2.77 0.96 14.41; O -1.22 -5.69 13.54; Hf 0.26 3.61 14.41; O -1.68 -4.32 -14.15; O 4.35 -1.67 -14.15; O 3.96 4.90 13.54; O 1.77 -0.79 -14.84; O 0.91 1.86 -14.84; O 4.35 3.62 -14.15; O -3.42 -0.79 -14.84; O 0.91 -3.44 -14.84; Hf -2.77 -4.33 14.41; Hf -4.92 -1.68 14.41; O -4.28 1.86 -14.84; O 1.77 4.51 -14.84; Hf 5.01 7.20 -13.10; O -4.28 -3.44 -14.84; O 3.50 6.27 -14.15; Hf 2.41 6.26 14.41; O -3.42 -6.08 -14.84; Hf -4.92 -6.98 14.41"}, "run_times": ["relaxations with the learned potential PET-MAD, which propose the guest's sites, 2 runs (240 to 288 atoms): 890 to 1,164 s each on 16 vCPUs (AMD EPYC).", "r²SCAN relaxation, 43 runs (240 to 289 atoms): 168 to 1,891 s each on 16 vCPUs (AMD EPYC, AMD EPYC 9755, Intel Xeon, Intel Xeon 6975P-C, Intel Xeon Platinum 8488C).", "drawing starts for a learned potential, 2 runs (240 to 288 atoms): 8 to 20 s each on 4 vCPUs (AMD EPYC).", "relaxations with a learned potential, and not DFT, 2 runs (241 to 289 atoms): 15 to 20 s each on one shared H100.", "r²SCAN relaxation, 2 runs (241 atoms): 18 to 20 s each on one H200.", "r²SCAN single point, with a search for lower electronic states, in the DFT code (240 atoms): 31 s on one H200.", "r²SCAN single point, with a search for lower electronic states, in the DFT code, 2 runs (241 atoms): 575 to 579 s each on 16 vCPUs (AMD EPYC).", "r²SCAN single point, with a search for lower electronic states, in the DFT code, 5 runs (288 to 289 atoms): 653 to 868 s each on 32 vCPUs (AMD EPYC, Intel Xeon).", "r²SCAN band edges of the perfect crystal (12 atoms): 5 s on 16 vCPUs (AMD EPYC).", "HSE06 stresses of the perfect crystal, for its lattice, in the DFT code (12 atoms): 42 s on 16 vCPUs (AMD EPYC).", "HSE06 single point, with a search for lower electronic states, in the DFT code, 3 runs (288 to 289 atoms): 118 to 122 s each on one H100.", "HSE06 band edges of the perfect crystal (12 atoms): 14 s on 16 vCPUs (AMD EPYC).", "r²SCAN electronic permittivity of the perfect crystal (12 atoms): 29 s on 16 vCPUs (AMD EPYC).", "DD-PBE0 stresses of the perfect crystal, for its lattice, in the DFT code (12 atoms): 34 s on 16 vCPUs (AMD EPYC).", "DD-PBE0 single point, with a search for lower electronic states, in the DFT code, 3 runs (288 to 289 atoms): 142 to 146 s each on one H100.", "DD-PBE0 band edges of the perfect crystal (12 atoms): 16 s on 16 vCPUs (AMD EPYC).", "PBEsol stresses of the perfect crystal, for its lattice, in the DFT code (12 atoms): 10 s on 16 vCPUs (AMD EPYC).", "PBEsol single point, with a search for lower electronic states, in the DFT code, 3 runs (288 to 289 atoms): 21 to 25 s each on one H100.", "PBEsol band edges of the perfect crystal (12 atoms): 4 s on 16 vCPUs (AMD EPYC).", "r²SCAN relaxation, 9 runs (288 to 289 atoms): 15 to 34 s each on one H100.", "r²SCAN single point, with a search for lower electronic states, in the DFT code, 6 runs (289 atoms): 37 to 48 s each on one H100."]}